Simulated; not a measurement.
{"material": "a (001) superlattice of perovskite SrTiO₃ and SrZrO₃, with 1 and 1 planes of cations in turn, stress-free", "wanted": "its energy against competing phases", "series": ["a (001) superlattice of perovskite SrTiO₃ and another oxide, with 1 and 1 planes of cations in turn, stress-free: that oxide changes", "a (hkl) superlattice of perovskite SrTiO₃ and SrZrO₃, with 1 and 1 planes of cations in turn, stress-free: the layers' plane changes", "a (001) superlattice of perovskite SrTiO₃ and SrZrO₃, stress-free: the number of planes of each changes"], "method": "Plane-wave PAW DFT in VASP 6.6.1 (a patched build, r10 and r13), at 0 K and without spin, in a neutral periodic cell, Sr₈Ti₄Zr₄O₂₄. It has a cutoff of 600 eV, mostly the GW potentials, a correction for Pulay stress, and 8 k-points, moved a quarter of a step off Γ. The learned potential PET-MAD searched for distortions from 34 shaken starts, and PBEsol relaxed its lowest 3 minima and went on from the lowest. Each functional relaxed the atoms and the lattice itself, and went on downhill wherever a vibration at Γ was unstable, alone or with a strain, whose stiffness was taken from the learned potential. So only distortions with this cell's period were tried. Each other phase has its own search and relaxations, in a cell and on a k-mesh of its own. HSE06's energies are for the r²SCAN+rVV10 structures, as PBEsol's on a fine k-mesh plus the hybrid's change from it on a coarse one.", "definitions": "A formula unit is that of the undoped host, SrTiO₃, with its share of any added or missing atoms. Energies have no zero-point or thermal part, and no surfaces. A cell's framework is the bonds of the cations on Ti's sites, up to 1.3 times each one's mean length. The cell counts as its phase while it keeps most of the ideal framework's bonds, gains few others, and keeps roughly its shape, so it may be tilted, distorted, or rebuilt around a dopant. Coordinations are Hoppe's effective ones. Other compounds of these elements, which weren't tried, may lie lower.", "known_errors": ["These energies have no check against measurements for such oxides.", "No superlattice has a check against measurements.", "In four cases, finer k-meshes moved these energies by up to 1.5 meV per formula unit (6% of that difference), and HSE06's by up to 4 meV (1% of that one).", "The learned potential slightly favours polar forms. Of the first 135 cells that were searched again from another seed, two ended lower, by 1 and 4 meV per formula unit. "], "a_formula_unit_could_split_into": {"perovskite SrTiO₃": 0.5, "perovskite SrZrO₃": 0.5}, "its energy over the compounds into which it could split, in meV per formula unit": {"r²SCAN+rVV10": 72.3, "PBEsol": 67.3, "LDA": 78.4, "HSE06": 70.2, "methods_agree_on_the_sign": "yes"}, "each_phase_in_r²SCAN+rVV10": {"perovskite": {"space_group": "Pc", "a_b_c_A": [4.001, 4.001, 4.015], "volume_per_formula_unit_A3": 64.28, "mean_bond_A_and_coordination": {"Sr": [2.722, 9.7], "Ti": [1.945, 5.4], "Zr": [2.078, 6.0]}, "framework's_bonds": {"ideal": 48, "lost": 0, "new": 0}, "largest_shift_from_an_ideal_site_A": 0.54, "HSE06_gap_eV": 4.12}, "perovskite SrTiO₃": {"space_group": "Cc", "a_b_c_A": [3.899, 3.899, 3.894], "volume_per_formula_unit_A3": 59.2, "mean_bond_A_and_coordination": {"Sr": [2.743, 11.7], "Ti": [1.949, 5.9]}, "framework's_bonds": {"ideal": 24, "lost": 0, "new": 0}, "largest_shift_from_an_ideal_site_A": 0.13, "HSE06_gap_eV": 3.49}, "perovskite SrZrO₃": {"space_group": "Pnma", "a_b_c_A": [4.103, 4.103, 4.095], "volume_per_formula_unit_A3": 68.93, "mean_bond_A_and_coordination": {"Sr": [2.671, 7.8], "Zr": [2.097, 6.0]}, "framework's_bonds": {"ideal": 24, "lost": 0, "new": 0}, "largest_shift_from_an_ideal_site_A": 0.45, "HSE06_gap_eV": 5.35}}, "run_times": ["a search with the learned potential PET-MAD, 3 runs (20 to 40 atoms): 70 to 202 s each on 16 vCPUs (AMD EPYC).", "PBEsol permittivity and Born charges by perturbation theory in Quantum ESPRESSO (40 atoms): 2,649 s on 32 vCPUs (Intel Xeon).", "PBEsol forces on displaced atoms in Quantum ESPRESSO, 3 runs (40 atoms): 481 to 601 s each on 32 vCPUs (AMD EPYC)."]}